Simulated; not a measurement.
{"formula": "Fr3Rb(TeO3)2", "space_group": "P-3m1", "property": "band gap", "method": {"name": "HSE06, without phonons or spin–orbit coupling, but for the values that name the coupling", "program": "dft", "known_error": "In our tests on crystals other than halides to which it gave 4 to 6 eV, HSE06 missed 14 measured band gaps by 0.4 eV on average, nearly always too narrow, and 28 edges of absorption by as much, either way."}, "notes": ["HSE06's band edges were sought on its k-mesh, at points where the ground state's bands lie at or near their edges, and where its own levels pointed to a narrower gap. So a place that symmetry doesn't fix is usually taken from those bands, and is only rough.", "The change that spin–orbit coupling makes to the gap is from HSE06 made self-consistent with it.", "Coordinates of k are in the reciprocal axes of the conventional cell.", "The remaining notes are on the crystal's structure and ground state.", "Nearly all the compounds of Fr from which the hull is built are copies of like elements' compounds, so a missing competing phase is likelier than usual."], "structure": {"cell": {"a": 6.677, "c": 8.019}, "sites": [["Fr", "1a", 0, 0, 0], ["Fr", "2d", "1/3", "2/3", 0.3557], ["Rb", "1b", 0, 0, 0.5], ["Te", "2d", "1/3", "2/3", 0.8243], ["O", "6i", 0.1903, 0.8097, 0.7191]], "relaxed_in": "r²SCAN+rVV10", "starting_structure": "a guess, made by putting other elements into another crystal's structure, with its cell estimated from like compounds, by learned potentials and a fit to DFT's volumes"}, "values": {"band_gap_eV": 4.56, "gap_type": "indirect", "valence_top_at": "L", "conduction_bottom_at": "K", "least_direct_gap_eV": 4.69, "least_direct_gap_at": "near k = (0.36, 0.27, 0.5)", "band_gap_with_spin_orbit_eV": 4.53, "least_direct_gap_with_spin_orbit_eV": 4.67}, "ground_state": {"method": "r²SCAN+rVV10", "program": "dft", "energy_above_hull_meV_per_atom": 0, "band_gap_eV": 3.7, "band_gap_with_spin_orbit_eV": 3.68, "magnetic_order": "none"}, "notes_on_the_results": {"notes": ["The remaining notes are on the crystal's structure and ground state.", "The crystal's relaxation began in space group P321 with 12 atoms in the primitive cell, and ended within 0.03 Å of the higher symmetry of space group P-3m1."]}, "run_times": {"this_property": ["HSE06 single point with band energies, 2 runs (12 atoms, 18 k-points): 16 s (bands at 3 k-points) and 17 s (bands at 2 k-points) on 16 vCPUs (Intel Xeon).", "HSE06+SOC single point with band energies (12 atoms, 18 k-points, bands at 2 k-points): 11 min on 32 vCPUs (Intel Xeon).", "Together these used 5.9 vCPU-hours."]}}